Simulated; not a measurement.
{"property": "nucleation of a metal on a surface: a small cluster, flat against heaped", "metal": "Cu", "atoms": 2, "substrate": "Si(100)-(2×1), with one Cl on each dimer atom", "series": ["Cu clusters on Si(100)-(2×1), with one Cl on each dimer atom, by the number of atoms", "Clusters of 2 atoms on Si(100)-(2×1), with one Cl on each dimer atom, by the metal", "Clusters of 2 Cu atoms, by the substrate"], "slab": "The slab was cut from the bulk crystal, with 7 atomic layers and an H-capped back. The lowest 2 layers and their H are held. Its cell has 80 atoms.", "method": "Plane-wave PAW DFT, with a dipole correction, a 2×2 k-mesh shifted off Γ and 0.03 eV of Gaussian smearing, from which the energies are extrapolated to none. r²SCAN+rVV10 (cutoff 510 eV) chose the structures. PBEsol (510 eV) and rev-vdW-DF2 (510 eV) relaxed those again wherever they give a value, with no wider search. All are on r²SCAN+rVV10's lattice. HSE06+D3(BJ) (510 eV) gives single points on r²SCAN+rVV10's structures. In the DFT code each final energy had a search for lower electronic states with collinear spins, which doesn't try every magnetic order. There is no spin–orbit, zero-point or thermal term, and no vibrations were calculated. The free atom is in each method's lowest state, which needn't be the real atom's.", "search": "The learned potentials PET-MAD-S v1.6.0 and PET-OMat-S v1.0.0 (with D3) and a third one relaxed 406 random, grown and altered starts, some of them as deep as the lone adatom, and any that split or came within 4.3 Å of its periodic image was dropped. r²SCAN+rVV10 at 450 eV on a 1×1 k-mesh shifted off Γ began to relax 35 of their low structures, and went on with 10, of which 6 had the full settings. A potential also chose some of the relaxations' steps, but every structure here ends on DFT's own forces (at most 0.06 eV/Å, or 0.08 in the other relaxed methods). The lone adatom was relaxed from a structure that another search had found.", "definitions": "A cluster is heaped if an atom sits on top of others, or stands over 1.2 Å above one and clearly further from the slab, so an upright one counts. Any other is called flat, and can be tilted, puckered or even three-dimensional. Either may be a saddle. One under which a bond of the slab has parted counts apart, as reacted. Reactions, alloying and defects weren't searched for. But for their difference, the energies are of the lower of flat and heaped, and a positive binding is a gain.", "known_errors": "This method missed our own marks against measurements. In r²SCAN+rVV10, dimers' binding on metals had a median error of 47% (0.09 eV; always guessing the measured median gives 34%), too strong in 6 of 14, with the right sign in 10 of 11 changes over 0.1 eV. Lone atoms' binding, nearly all on metals, had a median error of 26% (0.53 eV; always guessing the measured median gives 15%), too strong in 21 of 26, with the right sign in 48 of 62 changes over 0.1 eV. Whether the flat cluster of six is the lower gave the observed wetting in 50 of 59 pairs, and wrongly said 'wets' in 9 and 'does not wet' in 0, while guessing that metals alone are wetted gets 50. No nitride, silica or passivated face was among these. A search of twice the effort from another seed, on 25 random pairs of this sort, ended over 0.1 eV lower for 8 of 129 structures and as much higher for 1 (by at most 1.2 eV, or 11% of that one's binding against free atoms). It found 6 forms that the first hadn't, and missed 3. With a denser mesh (and a metal one layer thicker) or a wider sheet, the binding per atom of 12 clusters of four against free atoms moved by at most 0.09 eV (2%). Heaped less flat moved by at most 0.11 eV (10% of its mean size), but for one case whose new search missed the lowest heap, by 2.0 eV.", "doubts": ["Some of these results are doubtful; see the notes after them."], "note": "Its heaped form reaches 2.2 Å deeper than the flat one, into the surface or a hollow of it, and so isn't a mound on top.", "energies_eV": {"heaped less flat, for the whole cluster (positive if flat is lower)": {"r²SCAN+rVV10": -0.09, "PBEsol": -0.19, "rev-vdW-DF2": -0.02, "HSE06+D3(BJ)": -0.14}, "binding per atom, against lone adatoms": {"r²SCAN+rVV10": 0.26, "PBEsol": 0.14, "rev-vdW-DF2": 0.32, "HSE06+D3(BJ)": 0.31}, "binding of the last atom, against a lone adatom": {"r²SCAN+rVV10": 0.52, "PBEsol": 0.28, "rev-vdW-DF2": 0.63, "HSE06+D3(BJ)": 0.61}, "energy per atom over the bulk metal": {"r²SCAN+rVV10": 1.54, "PBEsol": 1.31, "rev-vdW-DF2": 1.44}, "binding per atom, against free atoms": {"r²SCAN+rVV10": 2.6, "PBEsol": 2.76, "rev-vdW-DF2": 2.16, "HSE06+D3(BJ)": 2.15}}, "agreement_on_the_sign": {"heaped less flat, for the whole cluster (positive if flat is lower)": "too close to tell, as a value is within 0.05 eV of zero", "binding per atom, against lone adatoms": "all 4 methods agree"}, "reacted_over_the_lowest_intact_in_r²SCAN+rVV10_eV": -1.08, "structures_in_r²SCAN+rVV10": {"surface_cell_ang": [[10.87, 0.0], [0.0, 10.87]], "flat": {"shape": "a line", "raised_atoms": 0, "distances_between_neighbours_ang": [2.28], "each_atom's_nearest_in_the_slab_ang": ["Cl 2.29, Si 2.32, Si 2.42", "Cl 2.29, Si 2.32, Si 2.42"], "heights_over_the_clean_slab's_highest_atom_but_H_ang": [-1.02, -1.02], "largest_move_of_a_slab_atom_but_H_ang": 0.38, "bader_charge_e": 0.14, "atoms'_Hirshfeld_moments_muB": [0.0, 0.0], "moment_of_the_cell_muB": 0.0, "highest_filled_and_lowest_empty_level_on_the_mesh_from_the_vacuum_eV": [-5.35, -4.42], "binding_within_the_cluster_lifted_off_and_frozen_eV": 2.21, "binding_of_that_frozen_cluster_to_the_slab_eV": 2.89, "distance_to_its_periodic_image_ang": 8.7, "atoms_from_its_middle_ang": ["Cu 0.25 -1.11 0.00", "Cu -0.25 1.11 0.00"], "nearest_slab_atoms_ang": ["Cl 0.02 3.08 1.15", "Cl -0.02 -3.08 1.15", "Si -1.37 1.32 -2.02", "Si 1.37 -1.32 -2.02", "Si -0.52 3.33 -0.94", "Si 0.52 -3.33 -0.94", "Cl 2.96 -0.04 1.10", "Cl -2.96 0.04 1.10", "Si 3.29 -0.51 -0.90", "Si -3.29 0.51 -0.90"]}, "heaped": {"shape": "a line", "raised_atoms": 1, "distances_between_neighbours_ang": [2.31], "each_atom's_nearest_in_the_slab_ang": ["Cl 2.27, Si 2.41, Cl 2.48", "Si 2.40, Si 2.40, Si 2.41, Si 2.46, Si 2.46, Si 2.65"], "heights_over_the_clean_slab's_highest_atom_but_H_ang": [-1.04, -3.19], "largest_move_of_a_slab_atom_but_H_ang": 0.32, "bader_charge_e": 0.08, "atoms'_Hirshfeld_moments_muB": [0.0, 0.0], "moment_of_the_cell_muB": 0.0, "highest_filled_and_lowest_empty_level_on_the_mesh_from_the_vacuum_eV": [-5.06, -4.58], "binding_within_the_cluster_lifted_off_and_frozen_eV": 2.19, "binding_of_that_frozen_cluster_to_the_slab_eV": 3.0, "distance_to_its_periodic_image_ang": 10.5, "atoms_from_its_middle_ang": ["Cu -0.30 0.30 1.07", "Cu 0.30 -0.30 -1.07"], "nearest_slab_atoms_ang": ["Cl -1.63 1.62 2.35", "Si 1.28 1.53 -2.27", "Si -1.53 -1.28 -2.27", "Si -1.88 1.87 0.17", "Si 1.76 -1.77 0.17", "Si 2.73 0.05 -1.05", "Si -0.05 -2.74 -1.05", "Cl 1.27 -1.28 2.17", "Si -0.11 0.10 -3.66", "Si -0.17 2.92 -1.04", "Si -2.93 0.17 -1.04"]}, "reacted": {"shape": "a line", "distances_between_neighbours_ang": [2.32], "each_atom's_nearest_in_the_slab_ang": ["Cl 2.25, Cl 2.27, Si 2.34", "Cl 2.25, Cl 2.27, Si 2.34"], "heights_over_the_clean_slab's_highest_atom_but_H_ang": [0.14, 0.14], "slab_bonds_parted": {"Cl–Si": 1}, "largest_move_of_a_slab_atom_but_H_ang": 2.07, "bader_charge_e": 0.86, "atoms'_Hirshfeld_moments_muB": [0.0, 0.0], "moment_of_the_cell_muB": 0.0, "highest_filled_and_lowest_empty_level_on_the_mesh_from_the_vacuum_eV": [-6.02, -4.88], "distance_to_its_periodic_image_ang": 9.4, "atoms_from_its_middle_ang": ["Cu -0.82 -0.82 0.00", "Cu 0.82 0.82 0.00"], "nearest_slab_atoms_ang": ["Cl 0.40 -0.40 1.84", "Cl -2.47 -2.38 -0.14", "Cl 2.38 2.47 -0.14", "Si -0.49 0.49 -1.91", "Si 1.18 1.40 -3.33", "Si -1.40 -1.18 -3.33"]}}, "states_in_HSE06+D3(BJ)": {"flat": {"moment_of_the_cell_muB": 0.0, "highest_filled_and_lowest_empty_level_on_the_mesh_from_the_vacuum_eV": [-5.39, -4.31]}, "heaped": {"moment_of_the_cell_muB": 0.0, "highest_filled_and_lowest_empty_level_on_the_mesh_from_the_vacuum_eV": [-5.14, -4.47]}, "clean slab": {"band_edges_from_the_vacuum_on_a_2x2_mesh_through_Gamma_eV": [-6.49, -4.8]}, "D3's_part_of_heaped_less_flat_which_can_jump_with_coordination_eV": -0.15}, "lone_adatom": {"binding_against_the_free_atom_eV": {"r²SCAN+rVV10": 2.33, "PBEsol": 2.62, "rev-vdW-DF2": 1.85, "HSE06+D3(BJ)": 1.84}, "in_r²SCAN+rVV10": {"each_atom's_nearest_in_the_slab_ang": ["Si 2.38, Si 2.38, Si 2.39, Si 2.39, Si 2.41, Si 2.54"], "heights_over_the_clean_slab's_highest_atom_but_H_ang": [-3.39], "largest_move_of_a_slab_atom_but_H_ang": 0.08, "bader_charge_e": 0.0, "atoms'_Hirshfeld_moments_muB": [0.0], "moment_of_the_cell_muB": 0.0, "work_function_eV": 4.76}}, "free_atom's_unpaired_electrons": {"r²SCAN+rVV10": 1.0, "PBEsol": 1.0, "rev-vdW-DF2": 1.0, "HSE06+D3(BJ)": 1.0}, "bulk_metal_cohesive_energy_eV": {"r²SCAN+rVV10": 4.14, "PBEsol": 4.08, "rev-vdW-DF2": 3.6}, "clean_slab_in_r²SCAN+rVV10": {"band_edges_from_the_vacuum_on_a_2x2_mesh_through_Gamma_eV": [-6.15, -4.9]}, "notes_on_the_results": {"doubts": ["The lone adatom lies 3.4 Å below the slab's highest atom but H, and so in the surface or a hollow of it.", "An atom of the flat cluster lies 1.0 Å below the slab's highest atom but H, and so in the surface or a hollow of it.", "An atom of the heaped cluster lies 3.2 Å below the slab's highest atom but H, and so in the surface or a hollow of it.", "In r²SCAN+rVV10 the lone adatom has sunk into the surface, while 1 of the 2 atoms of the cluster that the energies use lies over 1.5 Å higher. So its bindings against lone adatoms include the cost of bringing those up, and don't say how atoms bind when they meet on top of the surface.", "With 2 Cu a reacted structure lies lower in r²SCAN+rVV10, so the intact ones that the energies use are only metastable."]}, "run_times": ["relaxations with a learned potential, and not DFT, 6 runs (81 to 82 atoms): 1 to 7 s each on one shared H100.", "search for a cluster's structures on the learned potential PET-MAD-S v1.6.0, 2 runs (81 to 82 atoms): 194 to 532 s each on 8 vCPUs (AMD EPYC).", "search for a cluster's structures on the learned potential PET-OMat-S v1.0.0, 2 runs (81 to 82 atoms): 129 to 298 s each on 8 vCPUs (AMD EPYC, Intel Xeon).", "r²SCAN+rVV10 points of a first look at a cluster, in the DFT code, 14 runs (81 to 82 atoms): 66 to 197 s each on 8 vCPUs (AMD EPYC, AMD EPYC 9755, Intel Xeon).", "r²SCAN+rVV10 points of a first look at a cluster (first steps chosen on PET-MAD-S v1.6.0, corrected to them), in the DFT code, 8 runs (81 to 82 atoms): 75 to 295 s each on 8 vCPUs (AMD EPYC, AMD EPYC 9755, Intel Xeon).", "r²SCAN+rVV10 points of a first look at a cluster (first steps chosen on PET-OMat-S v1.0.0, corrected to them), in the DFT code, 12 runs (81 to 82 atoms): 75 to 279 s each on 8 vCPUs (AMD EPYC, AMD EPYC 9755, Intel Xeon).", "r²SCAN+rVV10 points that relax a cluster, in the DFT code, 3 runs (82 atoms): 91 to 215 s each on 8 vCPUs (AMD EPYC, Intel Xeon).", "r²SCAN+rVV10 points that relax a cluster (first steps chosen on PET-OMat-S v1.0.0, corrected to them), in the DFT code, 3 runs (82 atoms): 28 to 133 s each on 8 vCPUs (AMD EPYC 9755, Intel Xeon).", "r²SCAN+rVV10 points that relax a cluster (first steps chosen on PET-MAD-S v1.6.0, corrected to them), in the DFT code, 2 runs (82 atoms): 79 to 112 s each on 8 vCPUs (Intel Xeon).", "r²SCAN+rVV10 points that relax a cluster, with the search for lower states, in the DFT code (82 atoms): 210 s on 16 vCPUs (Intel Xeon).", "r²SCAN+rVV10 points that relax a cluster, with the search for lower states (first steps chosen on PET-OMat-S v1.0.0, corrected to them), in the DFT code, 2 runs (82 atoms): 532 to 632 s each on 16 vCPUs (Intel Xeon).", "r²SCAN+rVV10 points that relax a cluster, with the search for lower states (first steps chosen on PET-MAD-S v1.6.0, corrected to them), in the DFT code, 4 runs (81 to 82 atoms): 246 to 440 s each on 16 vCPUs (AMD EPYC 9755, Intel Xeon, Intel Xeon 6975P-C).", "search for a cluster's structures at the lone adatom's depth, on the learned potential PET-MAD-S v1.6.0, 3 runs (82 atoms): 66 to 128 s each on 16 vCPUs (AMD EPYC).", "search for a cluster's structures at the lone adatom's depth, on the learned potential PET-OMat-S v1.0.0, 3 runs (82 atoms): 47 to 59 s each on 16 vCPUs (AMD EPYC).", "r²SCAN+rVV10 points of a first look at a cluster (first steps chosen on PET-OMat-S v1.0.0, corrected to them), in the DFT code, 4 runs (82 atoms): 17 to 34 s each on one H100.", "r²SCAN+rVV10 points of a first look at a cluster (first steps chosen on PET-MAD-S v1.6.0, corrected to them), in the DFT code, 4 runs (82 atoms): 17 to 49 s each on one H100.", "PBEsol points that relax a cluster, with the search for lower states, in the DFT code (82 atoms): 143 s on 16 vCPUs (Intel Xeon).", "rev-vdW-DF2 points that relax a cluster, with the search for lower states, in the DFT code (82 atoms): 191 s on 16 vCPUs (AMD EPYC 9755).", "HSE06+D3(BJ) single point of a cluster on its slab, with the search for lower states, in the DFT code, 4 runs (81 to 82 atoms): 37 to 64 s each on one H100.", "r²SCAN+rVV10 single points of a cluster lifted off its slab, with the search for lower states, in the DFT code, 2 runs (2 atoms): 60 to 70 s each on 8 vCPUs (Intel Xeon).", "PBEsol points that relax a cluster, with the search for lower states (first steps chosen on PET-MAD-S v1.6.0, corrected to them), in the DFT code, 2 runs (81 to 82 atoms): 100 to 259 s each on 16 vCPUs (AMD EPYC, Intel Xeon).", "rev-vdW-DF2 points that relax a cluster, with the search for lower states (first steps chosen on PET-MAD-S v1.6.0, corrected to them), in the DFT code, 2 runs (81 to 82 atoms): 116 to 145 s each on 16 vCPUs (Intel Xeon).", "r²SCAN+rVV10 points that relax a cluster, with the search for lower states, in the DFT code, 2 runs (81 to 82 atoms): 19 to 24 s each on one H100.", "r²SCAN+rVV10 relaxation of a clean slab (80 atoms): 126 s on 16 vCPUs (Intel Xeon).", "test of whether clusters break a slab's bonds, on the learned potential PET-MAD-S v1.6.0 (84 atoms): 195 s on 4 vCPUs (AMD EPYC).", "test of whether clusters break a slab's bonds, on the learned potential PET-OMat-S v1.0.0 (84 atoms): 165 s on 4 vCPUs (AMD EPYC).", "drawing of a cluster's random starts, 14 runs (81 to 86 atoms): 3 to 5 s each on 4 vCPUs (AMD EPYC, Intel Xeon).", "PBEsol relaxation of a clean slab, 2 runs (80 atoms): 32 to 196 s each on 16 vCPUs (Intel Xeon, Intel Xeon 6975P-C).", "rev-vdW-DF2 relaxation of a clean slab, 2 runs (80 atoms): 44 to 143 s each on 16 vCPUs (AMD EPYC 9755, Intel Xeon).", "PBEsol points that relax a cluster, with the search for lower states, in the DFT code (81 atoms): 28 s on one H100.", "rev-vdW-DF2 points that relax a cluster, with the search for lower states, in the DFT code (81 atoms): 24 s on one H100.", "r²SCAN+rVV10 single point of a clean slab, with the search for lower states, in the DFT code (80 atoms): 89 s on 16 vCPUs (Intel Xeon 6975P-C).", "r²SCAN+rVV10 states of a free atom in the DFT code (1 atoms): 30 s on 8 vCPUs (AMD EPYC).", "r²SCAN+rVV10 relaxation of a bulk metal in the DFT code (1 atoms): 10 s on 8 vCPUs (AMD EPYC).", "r²SCAN+rVV10 single point of a clean slab, for its band edges, in the DFT code (80 atoms): 20 s on 32 vCPUs (AMD EPYC).", "PBEsol single point of a clean slab, with the search for lower states, in the DFT code (80 atoms): 74 s on 16 vCPUs (Intel Xeon).", "PBEsol states of a free atom in the DFT code (1 atoms): 11 s on 8 vCPUs (AMD EPYC).", "PBEsol relaxation of a bulk metal in the DFT code (1 atoms): 8 s on 8 vCPUs (AMD EPYC).", "rev-vdW-DF2 single point of a clean slab, with the search for lower states, in the DFT code (80 atoms): 73 s on 16 vCPUs (AMD EPYC).", "rev-vdW-DF2 states of a free atom in the DFT code (1 atoms): 20 s on 8 vCPUs (AMD EPYC).", "rev-vdW-DF2 relaxation of a bulk metal in the DFT code (1 atoms): 8 s on 8 vCPUs (AMD EPYC).", "HSE06+D3(BJ) single point of a clean slab, with the search for lower states, in the DFT code (80 atoms): 301 s on 32 vCPUs (AMD EPYC).", "HSE06+D3(BJ) states of a free atom in the DFT code (1 atoms): 29 s on 8 vCPUs (AMD EPYC).", "HSE06+D3(BJ) single point of a clean slab, for its band edges, in the DFT code (80 atoms): 39 s on 32 vCPUs (AMD EPYC 9755)."]}